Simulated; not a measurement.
{"property": "segregation of a dopant, solute or vacancy to a planar fault", "host": "BP", "host_structure": "zinc-blende", "fault": "coherent twin boundary on (1 1 1)", "guest": "Sn on a site of B, at a charge of +1", "series": ["Guests on sites of B at the coherent twin boundary on (1 1 1) in zinc-blende BP"], "definition": "A segregation energy is that of the cell with the guest at a site, less that with it at the reference, 8.8 Å from the fault's middle. A negative one means that the fault binds the guest. The twin is a rotated one, which keeps the crystal's polarity. The cell has a uniform background of opposite charge, and no free carriers. The record is for this charge alone, which needn't be the stable one. The fault is polar: in r²SCAN an electron's potential energy steps by −0.045 eV across it, as the height rises towards the cation face. So a positive guest lies 0.045 eV higher anywhere above the fault, until free carriers screen the step. Its energies are shifted to count from the crystal on the other side, with the repeated cell's own field taken out. Every method takes r²SCAN's step, so they agree more than they otherwise would. ", "method": "r²SCAN in VASP 6.6.1, with plane waves and PAW, in a fixed periodic cell of 336 sites, in which the faults lie 18 Å apart and the guest 11.1 Å from its images. The learned potential PET-MAD, which knows no charge, relaxed 24 starts, with the guest or its neighbours pushed off each site. r²SCAN relaxed every atom, from each ideal site, shaken and without symmetry. It took the PAW files P, B and Sn_d, and our own optimiser moved the atoms. Any Bader charges are critic2's, on VASP's grid, and any moments are within the PAW spheres. The plane waves had a cutoff of 400 eV, with Gaussian smearing of 0.01 eV, and energies are taken to zero width. The k-mesh was 2×2×1, shifted off Γ. Each final structure was run with and without spin, unless it had closed shells and a gap of over 0.4 eV, and the lower state kept. HSE06 and PBEsol repeated the main sites as single points on r²SCAN's structures, at 400 and 400 eV. The structures were scaled by 0.998 for PBEsol, which brings the pure host to that functional's own volume. HSE06 began from r²SCAN's spin, at the one k-point (¼, ¼, ¼) and with a coarser grid for the orbitals, and its energies add r²SCAN's change from those to its own mesh and grid. There is no spin–orbit coupling, and no vibration or temperature. Neighbours are listed out to 2.39 Å, or to 1.22 times the nearest one's distance if that is more. The clean fault's and the perfect crystal's values are from smaller cells, with their own meshes and cutoffs. VASP's warning BRMIX is harmless where it comes from starting a charged cell with neutral atoms' densities.", "known_errors": "No segregation energy has been checked against a measurement. Wider or longer cells moved ten guests' energies by 0.003 eV (3%) on average, and at most by 0.019. A search with about three times the starts, and harder shakes, changed one of 32 cases drawn at random by over 0.01 eV: an interstitial H, by 0.08. None of those guests had a lone pair. Any checks and tests that are quoted were made in another program, our DFT code, on like cells. On 33 cases in semiconductors, the two programs' segregation energies differed on average by 0.005 eV (2%) in r²SCAN and 0.004 (2%) in HSE06, and at most by 0.04 of 1.5 eV.", "segregation_energy_on_the_site_nearest_the_fault's_middle_eV": {"r2SCAN": -0.154, "HSE06": -0.14, "PBEsol": -0.143}, "agreement": "The methods agree on the sign. They span 0.014, or 10% of their mean size.", "sites": [{"height_ang": -0.99, "segregation_energy_eV": {"r2SCAN": -0.154, "HSE06": -0.14, "PBEsol": -0.143}, "r2SCAN": {"without_the_guest": {"stacking": "hexagonal", "neighbours_ang": "3 P at 1.963, 1 P at 1.986"}, "neighbours_ang": "3 P at 2.327, 1 P at 2.337", "move_off_the_site_ang": 0.02, "gap_on_a_mesh_that_misses_the_band_edges_eV": 1.35}}, {"height_ang": 1.65, "segregation_energy_eV": {"r2SCAN": -0.064, "HSE06": -0.053, "PBEsol": -0.053}, "r2SCAN": {"without_the_guest": {"stacking": "cubic", "neighbours_ang": "4 P at 1.963"}, "neighbours_ang": "1 P at 2.326, 3 P at 2.332", "move_off_the_site_ang": 0.01, "bader_charge_e": 0.9, "gap_on_a_mesh_that_misses_the_band_edges_eV": 1.3}}, {"height_ang": -3.61, "segregation_energy_eV": {"r2SCAN": 0.023}, "r2SCAN": {"without_the_guest": {"stacking": "cubic", "neighbours_ang": "4 P at 1.962"}, "neighbours_ang": "4 P at 2.323", "move_off_the_site_ang": 0.0, "gap_on_a_mesh_that_misses_the_band_edges_eV": 1.32}}, {"height_ang": 4.26, "segregation_energy_eV": {"r2SCAN": 0.048}, "r2SCAN": {"without_the_guest": {"stacking": "cubic", "neighbours_ang": "4 P at 1.962"}, "neighbours_ang": "4 P at 2.324", "move_off_the_site_ang": 0.02, "gap_on_a_mesh_that_misses_the_band_edges_eV": 1.3}}, {"height_ang": 6.88, "segregation_energy_eV": {"r2SCAN": 0.046}, "r2SCAN": {"without_the_guest": {"stacking": "cubic", "neighbours_ang": "4 P at 1.962"}, "neighbours_ang": "4 P at 2.325", "move_off_the_site_ang": 0.01, "bader_charge_e": 0.9, "gap_on_a_mesh_that_misses_the_band_edges_eV": 1.29}}, {"height_ang": -8.84, "role": "the reference", "stands_at_eV": 0.0, "r2SCAN": {"without_the_guest": {"stacking": "cubic", "neighbours_ang": "4 P at 1.962"}, "neighbours_ang": "4 P at 2.325", "move_off_the_site_ang": 0.01, "bader_charge_e": 0.9, "gap_on_a_mesh_that_misses_the_band_edges_eV": 1.28}}], "clean_fault_r2SCAN": {"energy_mJ_per_m2": 18.8, "expansion_along_the_normal_ang": 0.023, "volume_for_each_site_ang3": 11.65}, "perfect_crystal_r2SCAN": {"space_group": "F-43m (216)", "unstrained_cell_to_which_the_indices_refer": {"a_ang": 4.532, "b_ang": 4.532, "c_ang": 4.532, "alpha": 90.0, "beta": 90.0, "gamma": 90.0}, "bulk_modulus_at_fixed_shape_and_sites_GPa": 170, "unstrained_gap_on_its_own_denser_mesh_eV": 1.44}, "structures_r2SCAN": {"about": "The atoms are those nearest the guest, in Å from it, with z along the fault's normal.", "cell_ang": [[9.614, -5.551, 0.0], [0.0, 11.101, 0.0], [0.0, 0.0, 36.678]], "at_a_height_of_-0.99_ang": ["Sn 0.000 0.000 0.000", "P 1.891 1.093 -0.802", "P 0.000 -2.185 -0.801", "P -1.892 1.092 -0.801", "P 0.000 0.001 2.337", "B 1.650 2.845 -0.020", "B 3.288 0.007 -0.020", "B -1.639 -2.851 -0.020", "B 1.639 -2.851 -0.020", "B -3.289 0.007 -0.020", "B -1.650 2.845 -0.020", "B 0.000 -1.901 2.708", "B 1.647 0.952 2.708", "B -1.647 0.952 2.708", "B 1.644 0.950 -2.722", "B 0.000 -1.899 -2.722", "B -1.645 0.949 -2.721"], "at_the_reference": ["Sn 0.000 0.000 0.000", "P 1.892 1.093 -0.793", "P 0.000 -2.184 -0.793", "P -1.892 1.093 -0.793", "P 0.000 0.001 2.326", "B 3.287 0.004 -0.009", "B -1.642 -2.847 -0.009", "B 1.642 -2.847 -0.009", "B -3.287 0.004 -0.009", "B 1.646 2.847 -0.009", "B -1.645 2.846 -0.009", "B -1.648 -0.950 2.692", "B 1.648 -0.950 2.692", "B 0.000 1.904 2.692", "B 0.000 -1.900 -2.713", "B 1.646 0.951 -2.713", "B -1.646 0.951 -2.713"]}, "run_times": ["r²SCAN relaxation of the perfect crystal, in VASP (2 atoms): 55 s on 16 vCPUs (Intel Xeon).", "r²SCAN relaxation of a fault, with single points of it and of the perfect crystal, in VASP, 2 runs (28 to 52 atoms): 239 to 686 s each on 32 vCPUs (AMD EPYC, Intel Xeon).", "a search of a guest's sites and forms on the learned potential PET-MAD (336 atoms): 199 s on 16 vCPUs (Intel Xeon).", "r²SCAN runs of the wide cell without a guest, in VASP, 2 runs (336 atoms): 782 to 25,003 s each on 32 vCPUs (AMD EPYC).", "r²SCAN relaxation and single point of a guest at one site, in VASP, 6 runs (336 atoms): 4,861 to 7,480 s each on 32 vCPUs (AMD EPYC, Intel Xeon).", "HSE06 single points on r²SCAN's structures, in VASP, 3 runs (336 atoms): 3,064 to 4,143 s each on 32 vCPUs (AMD EPYC).", "PBEsol search for the perfect crystal's volume, in VASP (2 atoms): 14 s on 16 vCPUs (AMD EPYC).", "PBEsol single points on r²SCAN's structures, in VASP, 3 runs (336 atoms): 723 to 1,026 s each on 32 vCPUs (AMD EPYC)."]}